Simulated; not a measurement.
{"formula": "YPd2", "space_group": "P6/mmm", "property": "Bader charges", "method": {"name": "r²SCAN, with Bader's analysis of the density", "program": "our DFT code", "known_error": "In our tests on over 100 crystals, our DFT code's and VASP's mean charges of an element differed by 0.01 e in the median, and by about 0.3 e at most, in perchlorates, where our DFT code's match a calculation with all the electrons."}, "notes": ["A Bader charge is not an oxidation state: in a salt it's usually smaller, and in an alloy it also counts how the atoms share the space.", "Our own script averages the atoms' charges, and gives any maximum of the density on a bond between two like atoms of a non-metal or metalloid to those atoms.", "Electrons between the atoms, as in an electride, count as an atom's unless the density has a maximum there."], "caution": "The crystal's structure or ground state is in some doubt; see the notes after the results.", "structure": {"cell": {"a": 4.457, "c": 3.509}, "sites": [["Y", "1a", 0, 0, 0], ["Pd", "2d", "1/3", "2/3", 0.5]], "relaxed_in": "r²SCAN", "starting_structure": "a guess, made by putting other elements into a known structure and scaling its cell"}, "values": {"mean_charges_e": {"Y": 1.8, "Pd": -0.9}, "mean_basin_volumes_Å3": {"Y": 15.3, "Pd": 22.5}}, "ground_state": {"method": "r²SCAN", "program": "our DFT code", "energy_above_hull_meV_per_atom": 170, "magnetic_order": "none"}, "notes_on_the_results": {"notes": ["The remaining notes are on the crystal's structure and ground state.", "The crystal's relaxation moved far from the starting structure.", "Another structure of this formula, one built by analogy with a form of YPt₂, in space group Fd-3m, lies 63 meV per atom below the crystal."]}, "run_times": {"this_property": ["Our DFT code, r²SCAN single point with Bader charges (3 atoms, 4,275 k-points): 8 s on 4 vCPUs (AMD EPYC)."]}}